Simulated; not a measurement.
{"series": "Thermal ALD on CsCl-type RuSi(110) with SiH3Cl", "what_changes": "the metal's precursor", "about": "These values are gathered from the members' own records, and the series may have further members that aren't given here. A pair of members is compared in the methods that have both. The methods disagree on it if two put it in opposite orders, each by more than any stated margin, and it's otherwise too close to tell if one is within that margin. Signs are counted likewise. A percentage is null where the mean size is within the margin. Agreement between methods doesn't show that they're right.", "quantities": [{"quantity": "the lowest temperature at which the precursor by itself goes on depositing its metal, or a carbide, nitride, oxide or phosphide of it, in K", "methods_and_checks": ["Our own mean-field simulations of thermal ALD on one face of the film, every 25 °C from 50 to 650 °C, with rate constants from plane-wave DFT: rev-vdW-DF2's structures and vibrations, and each functional's single points. Doses are 10 Pa of the precursor for 2 s and 100 Pa of each co-reactant for 10 s. optB88-vdW is close kin to rev-vdW-DF2, and RPBE has no dispersion, which can give a molecule a false barrier to landing. The model has only the film's own surface and buries free carbon only where a quantity says so, so it can miss the decomposition that ends a real window. It assumes that by-products never return, so that an uphill cycle can run, that a dose of Si or B limits itself, and that just one layer of a compound film can react in a cycle, and mixes freely. It also assumes that H and a co-reactant's own species don't crowd the precursor's, though in DFT's layers they do. Many windows rest on that, so a note gives rev-vdW-DF2's value with shared crowding where it differs. Each cycle has its own list of steps, whose choice can change a carbon-bearing precursor's growth hundreds of times, and decide whether there is any. A full layer can jam, since a step's products need their whole size in it, which can give a false lack of growth. Growth can be very sensitive to those sizes: making one residue 7% smaller cut one cycle's a hundredfold, and giving fragments that differ only in H their own sizes, in place of one, moved some onsets by over 200 K, in several functionals alike. Growth counts as the film's where it's near its composition, the precursor doesn't go on depositing with its residues, and no one foreign solid stays favoured, with over one atom a nm² of its foreign elements on the face, through all the doses (in unlimited growth, the precursor's) of the last cycle, or of most of the last ones where they swing. One usually is after some dose, so a real film may be impure. Growth doesn't count as self-limited where a longer dose of the precursor, or of a co-reactant with Al or Zn, was found to raise the deposit steeply, to several layers. All four functionals put every checked deposition from a halide, a carbonyl or RuO4 too far uphill, by about half of its enthalpy's mean size, so a lack of growth, or etching, may be false even where they agree. This model missed our pass mark against published processes (70% of each outcome right, and temperatures within 50 K, better than guessing their median and 75% in order). So did an earlier version, whose cases guided its changes. It ran at its own doses, on flat faces, and is fitted to no case, but wasn't built blind to any. Growth counted, self-limited or not, at any temperature that the paper tried, unless one foreign solid stayed favoured. The figures are rev-vdW-DF2's. Its new cases are too few for a pass. Of 6 processes that grew the metal, it grew it in 3, but all of those are just old cases with one more dose. In 6 that grew an oxide or a nitride, it grew no metal, but nothing else either. For 7 precursors, its temperatures of decomposition were a mean 219 K from the published ones (42% of the absolute temperature; +162 K with its sign), or 120 K (23%; +40 K) if their carbon can become graphite, against 85 K for guessing their median. Many of the published ones are only upper bounds, and one is disputed. On the old cases, which are no test of the changes, it grew the metal in 19 of the 24 that did (RPBE in 4, and rev-vdW-DF2 in 2 if every adsorbate crowds every other), and wrongly in 3 of the 11 that didn't. It was off by 78 K (16%; +58 K) in 18 lowest reported temperatures of growth, against 47 K for guessing, and by 267 K (50%; +255 K) in 8 of decomposition, or 126 K (24%; +37 K) with graphite, against 86 K. Temperatures outside 50 to 650 °C count as those ends, and without graphite 9 of the 15 precursors didn't decompose below 650 °C. Most of the processes that grew the metal burn the ligands of Ru, Rh or Ir, and none confirms the model's growth from a chloride, or of a silicide or an aluminide. The model also missed our pass mark on published processes for Co, Cu, Ni, Pt, W and four nitrides, with no silicide or aluminide among them. They were listed beforehand, but the model was then changed after runs on closely related cycles, and a few weren't calculated. In rev-vdW-DF2 it grew the metal in 13 of 15 that did (7 if every adsorbate crowds every other, and 4 in RPBE), though two of those were only a Cu precursor's own decomposition. The count stayed at 13 until more of nitrogen's steps were added, which made it 14, but that came after these results had been seen, so the gain is no test. It grew the metal in just 2 of 12 more that had been set aside as poorer tests. It grew a conducting nitride in 2 of 10 that did, and only from 450 °C. Of 28 that gave an oxide, another nitride or nothing, it wrongly grew the conductor in 11 (4 with that crowding), and nothing in 14. With O₂ or O₃ as the only co-reactant, all 12 processes of Co, Cu, Ni and W really gave oxides, but it gave the metal in 7. It was off by a mean 122 K (23% of the absolute temperature; +89 K with its sign) in 11 lowest reported temperatures of growth, most of all on the nitrides, against 79 K for guessing their median. In 11 temperatures of decomposition, many only bounds and none on Cu or Ni, it was off by 264 K (51%; +264 K), or 135 K (26%; +84 K) with graphite, against 66 K. Those figures count as 650 °C the 2 that didn't grow below that, and the 7 that didn't decompose (1 with graphite)."], "members": [{"member": "Ru(C6H6)(chd)", "note": "No temperature can be given in rev-vdW-DF2, optB88-vdW and RPBE. Any metal from the precursor by itself grows at this compound face's rates, though it would soon cover the face, so such growth may be false. The precursor's carbon has no sink in the model's main runs, so any that stays shuts the face, and limits the growth by assumption. A lack of deposition by the precursor alone, or a window's upper end, is therefore no sign that it's stable. In the other limit, if its carbon can also become graphite with no barrier, which may be too easy, the precursor alone first goes on depositing at 425 °C in rev-vdW-DF2. Only bare C atoms and chains become graphite, so any other fragments can jam the face, and delay that by over 100 K."}, {"member": "Ru(CO)5", "note": "Any metal from the precursor by itself grows at this compound face's rates, though it would soon cover the face, so such growth may be false. The precursor's carbon has no sink in the model's main runs, so any that stays shuts the face, and limits the growth by assumption. A lack of deposition by the precursor alone, or a window's upper end, is therefore no sign that it's stable. In the other limit, if its carbon can also become graphite with no barrier, which may be too easy, the precursor alone first goes on depositing at 100 °C in rev-vdW-DF2. Only bare C atoms and chains become graphite, so any other fragments can jam the face, and delay that by over 100 K.", "rev-vdW-DF2": 373.0, "r²SCAN+rVV10": 398.0, "optB88-vdW": 373.0, "RPBE": 348.0}, {"member": "Ru(EtCp)2", "note": "No temperature can be given in rev-vdW-DF2, r²SCAN+rVV10 and RPBE. Any metal from the precursor by itself grows at this compound face's rates, though it would soon cover the face, so such growth may be false. The precursor's carbon has no sink in the model's main runs, so any that stays shuts the face, and limits the growth by assumption. A lack of deposition by the precursor alone, or a window's upper end, is therefore no sign that it's stable. In the other limit, if its carbon can also become graphite with no barrier, which may be too easy, the precursor alone first goes on depositing at 400 °C in rev-vdW-DF2. Only bare C atoms and chains become graphite, so any other fragments can jam the face, and delay that by over 100 K.", "optB88-vdW": 898.0}, {"member": "Ru(Me-amd)2(CO)2", "note": "No temperature can be given in RPBE. Any metal from the precursor by itself grows at this compound face's rates, though it would soon cover the face, so such growth may be false. The precursor's carbon has no sink in the model's main runs, so any that stays shuts the face, and limits the growth by assumption. A lack of deposition by the precursor alone, or a window's upper end, is therefore no sign that it's stable. In the other limit, if its carbon can also become graphite with no barrier, which may be too easy, the precursor alone first goes on depositing at 425 °C in rev-vdW-DF2. Only bare C atoms and chains become graphite, so any other fragments can jam the face, and delay that by over 100 K. Near or below the simulated amounts of N*, DFT's layers rebuild the face or react, so their saturation is unsure, and a real face may go on reacting.", "rev-vdW-DF2": 673.0, "r²SCAN+rVV10": 723.0}, {"member": "Ru(acac)2(CO)2", "note": "No temperature can be given in rev-vdW-DF2, r²SCAN+rVV10, optB88-vdW and RPBE. The precursor's carbon has no sink in the model's main runs, so any that stays shuts the face, and limits the growth by assumption. A lack of deposition by the precursor alone, or a window's upper end, is therefore no sign that it's stable. In the other limit, if its carbon can also become graphite with no barrier, which may be too easy, the precursor alone still stops up to 650 °C in rev-vdW-DF2. Other residues, or fragments that don't reach bare C, can still shut the face, so that is no sign of stability either. Near or below the simulated amounts of O*, DFT's layers rebuild the face or react, so their saturation is unsure, and a real face may go on reacting."}, {"member": "Ru(acac)3", "note": "No temperature can be given in rev-vdW-DF2, r²SCAN+rVV10, optB88-vdW and RPBE. The precursor's carbon has no sink in the model's main runs, so any that stays shuts the face, and limits the growth by assumption. A lack of deposition by the precursor alone, or a window's upper end, is therefore no sign that it's stable. In the other limit, if its carbon can also become graphite with no barrier, which may be too easy, the precursor alone still stops up to 650 °C in rev-vdW-DF2. Other residues, or fragments that don't reach bare C, can still shut the face, so that is no sign of stability either. Near or below the simulated amounts of O*, DFT's layers rebuild the face or react, so their saturation is unsure, and a real face may go on reacting."}, {"member": "Ru(chd)(CO)3", "note": "No temperature can be given in RPBE. Any metal from the precursor by itself grows at this compound face's rates, though it would soon cover the face, so such growth may be false. The precursor's carbon has no sink in the model's main runs, so any that stays shuts the face, and limits the growth by assumption. A lack of deposition by the precursor alone, or a window's upper end, is therefore no sign that it's stable. In the other limit, if its carbon can also become graphite with no barrier, which may be too easy, the precursor alone first goes on depositing at 400 °C in rev-vdW-DF2. Only bare C atoms and chains become graphite, so any other fragments can jam the face, and delay that by over 100 K.", "rev-vdW-DF2": 673.0, "optB88-vdW": 623.0}, {"member": "Ru(dmbd)(CO)3", "note": "No temperature can be given in optB88-vdW and RPBE. With shared crowding, 648 K. Any metal from the precursor by itself grows at this compound face's rates, though it would soon cover the face, so such growth may be false. The precursor's carbon has no sink in the model's main runs, so any that stays shuts the face, and limits the growth by assumption. A lack of deposition by the precursor alone, or a window's upper end, is therefore no sign that it's stable. In the other limit, if its carbon can also become graphite with no barrier, which may be too easy, the precursor alone first goes on depositing at 375 °C in rev-vdW-DF2. Only bare C atoms and chains become graphite, so any other fragments can jam the face, and delay that by over 100 K.", "rev-vdW-DF2": 723.0}, {"member": "Ru(tmm)(CO)3", "note": "No temperature can be given in rev-vdW-DF2, r²SCAN+rVV10, optB88-vdW and RPBE. The precursor's carbon has no sink in the model's main runs, so any that stays shuts the face, and limits the growth by assumption. A lack of deposition by the precursor alone, or a window's upper end, is therefore no sign that it's stable. Only bare C atoms and chains become graphite, so any other fragments can jam the face, and delay that by over 100 K."}, {"member": "Ru3(CO)12", "note": "Any metal from the precursor by itself grows at this compound face's rates, though it would soon cover the face, so such growth may be false. The precursor's carbon has no sink in the model's main runs, so any that stays shuts the face, and limits the growth by assumption. A lack of deposition by the precursor alone, or a window's upper end, is therefore no sign that it's stable. In the other limit, if its carbon can also become graphite with no barrier, which may be too easy, the precursor alone first goes on depositing at 100 °C in rev-vdW-DF2. Only bare C atoms and chains become graphite, so any other fragments can jam the face, and delay that by over 100 K.", "rev-vdW-DF2": 373.0, "r²SCAN+rVV10": 398.0, "optB88-vdW": 373.0, "RPBE": 348.0}, {"member": "RuCl4", "note": "Any metal from the precursor by itself grows at this compound face's rates, though it would soon cover the face, so such growth may be false. RuCl3 (which is assumed to be as volatile as RuI3) leaves as fast as its vapour pressure in the model allows at 400 to 600 °C in rev-vdW-DF2; 375 to 600 °C in r²SCAN+rVV10; 425 to 625 °C in optB88-vdW. That rate is an upper bound, and the pressure can be several powers of ten off, so any etching, onset or end of growth there is unsure. Each functional takes free RuCl4 at its own lowest spin, with 0 unpaired electrons in rev-vdW-DF2, but 4 in r²SCAN+rVV10. On the face they all began from rev-vdW-DF2's spin, so one that favours another may bind it too weakly, by up to several tenths of an eV.", "rev-vdW-DF2": 548.0, "r²SCAN+rVV10": 573.0, "optB88-vdW": 548.0, "RPBE": 673.0}, {"member": "RuCp2", "note": "No temperature can be given in rev-vdW-DF2, optB88-vdW and RPBE. With shared crowding, 723 K. Any metal from the precursor by itself grows at this compound face's rates, though it would soon cover the face, so such growth may be false. The precursor's carbon has no sink in the model's main runs, so any that stays shuts the face, and limits the growth by assumption. A lack of deposition by the precursor alone, or a window's upper end, is therefore no sign that it's stable. In the other limit, if its carbon can also become graphite with no barrier, which may be too easy, the precursor alone first goes on depositing at 350 °C in rev-vdW-DF2. Only bare C atoms and chains become graphite, so any other fragments can jam the face, and delay that by over 100 K.", "r²SCAN+rVV10": 748.0}, {"member": "RuF5", "note": "None up to 923 K in rev-vdW-DF2, r²SCAN+rVV10, optB88-vdW and RPBE. Near or below the simulated amounts of F*, DFT's layers rebuild the face or react, so their saturation is unsure, and a real face may go on reacting."}, {"member": "RuH2(PF3)4", "note": "None up to 923 K in RPBE. Any metal from the precursor by itself grows at this compound face's rates, though it would soon cover the face, so such growth may be false."}, {"member": "[RuCl2(CO)3]2", "note": "Any metal from the precursor by itself grows at this compound face's rates, though it would soon cover the face, so such growth may be false. The precursor's carbon has no sink in the model's main runs, so any that stays shuts the face, and limits the growth by assumption. A lack of deposition by the precursor alone, or a window's upper end, is therefore no sign that it's stable. In the other limit, if its carbon can also become graphite with no barrier, which may be too easy, the precursor alone first goes on depositing at 300 °C in rev-vdW-DF2. Only bare C atoms and chains become graphite, so any other fragments can jam the face, and delay that by over 100 K. RuCl3 (which is assumed to be as volatile as RuI3) leaves as fast as its vapour pressure in the model allows at 400 to 525 °C in rev-vdW-DF2; 350 to 550 °C in r²SCAN+rVV10; 425 to 550 °C in optB88-vdW. That rate is an upper bound, and the pressure can be several powers of ten off, so any etching, onset or end of growth there is unsure.", "rev-vdW-DF2": 573.0, "r²SCAN+rVV10": 573.0, "optB88-vdW": 573.0, "RPBE": 523.0}]}, {"quantity": "the lowest temperature at which one dose of the precursor by itself leaves a C atom a nm² in broken ligands, in K", "methods_and_checks": ["Our own mean-field simulations of thermal ALD on one face of the film, every 25 °C from 50 to 650 °C, with rate constants from plane-wave DFT: rev-vdW-DF2's structures and vibrations, and each functional's single points. Doses are 10 Pa of the precursor for 2 s and 100 Pa of each co-reactant for 10 s. optB88-vdW is close kin to rev-vdW-DF2, and RPBE has no dispersion, which can give a molecule a false barrier to landing. The model has only the film's own surface and buries free carbon only where a quantity says so, so it can miss the decomposition that ends a real window. It assumes that by-products never return, so that an uphill cycle can run, that a dose of Si or B limits itself, and that just one layer of a compound film can react in a cycle, and mixes freely. It also assumes that H and a co-reactant's own species don't crowd the precursor's, though in DFT's layers they do. Many windows rest on that, so a note gives rev-vdW-DF2's value with shared crowding where it differs. Each cycle has its own list of steps, whose choice can change a carbon-bearing precursor's growth hundreds of times, and decide whether there is any. A full layer can jam, since a step's products need their whole size in it, which can give a false lack of growth. Growth can be very sensitive to those sizes: making one residue 7% smaller cut one cycle's a hundredfold, and giving fragments that differ only in H their own sizes, in place of one, moved some onsets by over 200 K, in several functionals alike. Growth counts as the film's where it's near its composition, the precursor doesn't go on depositing with its residues, and no one foreign solid stays favoured, with over one atom a nm² of its foreign elements on the face, through all the doses (in unlimited growth, the precursor's) of the last cycle, or of most of the last ones where they swing. One usually is after some dose, so a real film may be impure. Growth doesn't count as self-limited where a longer dose of the precursor, or of a co-reactant with Al or Zn, was found to raise the deposit steeply, to several layers. All four functionals put every checked deposition from a halide, a carbonyl or RuO4 too far uphill, by about half of its enthalpy's mean size, so a lack of growth, or etching, may be false even where they agree. This model missed our pass mark against published processes (70% of each outcome right, and temperatures within 50 K, better than guessing their median and 75% in order). So did an earlier version, whose cases guided its changes. It ran at its own doses, on flat faces, and is fitted to no case, but wasn't built blind to any. Growth counted, self-limited or not, at any temperature that the paper tried, unless one foreign solid stayed favoured. The figures are rev-vdW-DF2's. Its new cases are too few for a pass. Of 6 processes that grew the metal, it grew it in 3, but all of those are just old cases with one more dose. In 6 that grew an oxide or a nitride, it grew no metal, but nothing else either. For 7 precursors, its temperatures of decomposition were a mean 219 K from the published ones (42% of the absolute temperature; +162 K with its sign), or 120 K (23%; +40 K) if their carbon can become graphite, against 85 K for guessing their median. Many of the published ones are only upper bounds, and one is disputed. On the old cases, which are no test of the changes, it grew the metal in 19 of the 24 that did (RPBE in 4, and rev-vdW-DF2 in 2 if every adsorbate crowds every other), and wrongly in 3 of the 11 that didn't. It was off by 78 K (16%; +58 K) in 18 lowest reported temperatures of growth, against 47 K for guessing, and by 267 K (50%; +255 K) in 8 of decomposition, or 126 K (24%; +37 K) with graphite, against 86 K. Temperatures outside 50 to 650 °C count as those ends, and without graphite 9 of the 15 precursors didn't decompose below 650 °C. Most of the processes that grew the metal burn the ligands of Ru, Rh or Ir, and none confirms the model's growth from a chloride, or of a silicide or an aluminide. The model also missed our pass mark on published processes for Co, Cu, Ni, Pt, W and four nitrides, with no silicide or aluminide among them. They were listed beforehand, but the model was then changed after runs on closely related cycles, and a few weren't calculated. In rev-vdW-DF2 it grew the metal in 13 of 15 that did (7 if every adsorbate crowds every other, and 4 in RPBE), though two of those were only a Cu precursor's own decomposition. The count stayed at 13 until more of nitrogen's steps were added, which made it 14, but that came after these results had been seen, so the gain is no test. It grew the metal in just 2 of 12 more that had been set aside as poorer tests. It grew a conducting nitride in 2 of 10 that did, and only from 450 °C. Of 28 that gave an oxide, another nitride or nothing, it wrongly grew the conductor in 11 (4 with that crowding), and nothing in 14. With O₂ or O₃ as the only co-reactant, all 12 processes of Co, Cu, Ni and W really gave oxides, but it gave the metal in 7. It was off by a mean 122 K (23% of the absolute temperature; +89 K with its sign) in 11 lowest reported temperatures of growth, most of all on the nitrides, against 79 K for guessing their median. In 11 temperatures of decomposition, many only bounds and none on Cu or Ni, it was off by 264 K (51%; +264 K), or 135 K (26%; +84 K) with graphite, against 66 K. Those figures count as 650 °C the 2 that didn't grow below that, and the 7 that didn't decompose (1 with graphite)."], "members": [{"member": "Ru(C6H6)(chd)", "note": "None up to 923 K in RPBE. Perhaps lower in rev-vdW-DF2, r²SCAN+rVV10 and optB88-vdW. Any metal from the precursor by itself grows at this compound face's rates, though it would soon cover the face, so such growth may be false. The precursor's carbon has no sink in the model's main runs, so any that stays shuts the face, and limits the growth by assumption. A lack of deposition by the precursor alone, or a window's upper end, is therefore no sign that it's stable. In the other limit, if its carbon can also become graphite with no barrier, which may be too easy, the precursor alone first goes on depositing at 425 °C in rev-vdW-DF2. Only bare C atoms and chains become graphite, so any other fragments can jam the face, and delay that by over 100 K.", "rev-vdW-DF2": 323.0, "r²SCAN+rVV10": 323.0, "optB88-vdW": 323.0}, {"member": "Ru(CO)5", "note": "None up to 923 K in rev-vdW-DF2, r²SCAN+rVV10, optB88-vdW and RPBE. Any metal from the precursor by itself grows at this compound face's rates, though it would soon cover the face, so such growth may be false. The precursor's carbon has no sink in the model's main runs, so any that stays shuts the face, and limits the growth by assumption. A lack of deposition by the precursor alone, or a window's upper end, is therefore no sign that it's stable. In the other limit, if its carbon can also become graphite with no barrier, which may be too easy, the precursor alone first goes on depositing at 100 °C in rev-vdW-DF2. Only bare C atoms and chains become graphite, so any other fragments can jam the face, and delay that by over 100 K."}, {"member": "Ru(EtCp)2", "note": "None up to 923 K in RPBE. Perhaps lower in rev-vdW-DF2, r²SCAN+rVV10 and optB88-vdW. Any metal from the precursor by itself grows at this compound face's rates, though it would soon cover the face, so such growth may be false. The precursor's carbon has no sink in the model's main runs, so any that stays shuts the face, and limits the growth by assumption. A lack of deposition by the precursor alone, or a window's upper end, is therefore no sign that it's stable. In the other limit, if its carbon can also become graphite with no barrier, which may be too easy, the precursor alone first goes on depositing at 400 °C in rev-vdW-DF2. Only bare C atoms and chains become graphite, so any other fragments can jam the face, and delay that by over 100 K.", "rev-vdW-DF2": 323.0, "r²SCAN+rVV10": 323.0, "optB88-vdW": 323.0}, {"member": "Ru(Me-amd)2(CO)2", "note": "None up to 923 K in RPBE. Perhaps lower in rev-vdW-DF2. With shared crowding, 373 K. Any metal from the precursor by itself grows at this compound face's rates, though it would soon cover the face, so such growth may be false. The precursor's carbon has no sink in the model's main runs, so any that stays shuts the face, and limits the growth by assumption. A lack of deposition by the precursor alone, or a window's upper end, is therefore no sign that it's stable. In the other limit, if its carbon can also become graphite with no barrier, which may be too easy, the precursor alone first goes on depositing at 425 °C in rev-vdW-DF2. Only bare C atoms and chains become graphite, so any other fragments can jam the face, and delay that by over 100 K. Near or below the simulated amounts of N*, DFT's layers rebuild the face or react, so their saturation is unsure, and a real face may go on reacting.", "rev-vdW-DF2": 323.0, "r²SCAN+rVV10": 348.0, "optB88-vdW": 348.0}, {"member": "Ru(acac)2(CO)2", "note": "None up to 923 K in RPBE. Perhaps lower in rev-vdW-DF2, r²SCAN+rVV10 and optB88-vdW. The precursor's carbon has no sink in the model's main runs, so any that stays shuts the face, and limits the growth by assumption. A lack of deposition by the precursor alone, or a window's upper end, is therefore no sign that it's stable. In the other limit, if its carbon can also become graphite with no barrier, which may be too easy, the precursor alone still stops up to 650 °C in rev-vdW-DF2. Other residues, or fragments that don't reach bare C, can still shut the face, so that is no sign of stability either. Near or below the simulated amounts of O*, DFT's layers rebuild the face or react, so their saturation is unsure, and a real face may go on reacting.", "rev-vdW-DF2": 323.0, "r²SCAN+rVV10": 323.0, "optB88-vdW": 323.0}, {"member": "Ru(acac)3", "note": "None up to 923 K in RPBE. Perhaps lower in rev-vdW-DF2, r²SCAN+rVV10 and optB88-vdW. The precursor's carbon has no sink in the model's main runs, so any that stays shuts the face, and limits the growth by assumption. A lack of deposition by the precursor alone, or a window's upper end, is therefore no sign that it's stable. In the other limit, if its carbon can also become graphite with no barrier, which may be too easy, the precursor alone still stops up to 650 °C in rev-vdW-DF2. Other residues, or fragments that don't reach bare C, can still shut the face, so that is no sign of stability either. Near or below the simulated amounts of O*, DFT's layers rebuild the face or react, so their saturation is unsure, and a real face may go on reacting.", "rev-vdW-DF2": 323.0, "r²SCAN+rVV10": 323.0, "optB88-vdW": 323.0}, {"member": "Ru(chd)(CO)3", "note": "None up to 923 K in RPBE. With shared crowding, 373 K. Any metal from the precursor by itself grows at this compound face's rates, though it would soon cover the face, so such growth may be false. The precursor's carbon has no sink in the model's main runs, so any that stays shuts the face, and limits the growth by assumption. A lack of deposition by the precursor alone, or a window's upper end, is therefore no sign that it's stable. In the other limit, if its carbon can also become graphite with no barrier, which may be too easy, the precursor alone first goes on depositing at 400 °C in rev-vdW-DF2. Only bare C atoms and chains become graphite, so any other fragments can jam the face, and delay that by over 100 K.", "rev-vdW-DF2": 348.0, "r²SCAN+rVV10": 373.0, "optB88-vdW": 348.0}, {"member": "Ru(dmbd)(CO)3", "note": "None up to 923 K in RPBE. Any metal from the precursor by itself grows at this compound face's rates, though it would soon cover the face, so such growth may be false. The precursor's carbon has no sink in the model's main runs, so any that stays shuts the face, and limits the growth by assumption. A lack of deposition by the precursor alone, or a window's upper end, is therefore no sign that it's stable. In the other limit, if its carbon can also become graphite with no barrier, which may be too easy, the precursor alone first goes on depositing at 375 °C in rev-vdW-DF2. Only bare C atoms and chains become graphite, so any other fragments can jam the face, and delay that by over 100 K."}, {"member": "Ru(tmm)(CO)3", "note": "None up to 923 K in RPBE. The precursor's carbon has no sink in the model's main runs, so any that stays shuts the face, and limits the growth by assumption. A lack of deposition by the precursor alone, or a window's upper end, is therefore no sign that it's stable. Only bare C atoms and chains become graphite, so any other fragments can jam the face, and delay that by over 100 K."}, {"member": "Ru3(CO)12", "note": "None up to 923 K in rev-vdW-DF2, r²SCAN+rVV10, optB88-vdW and RPBE. Any metal from the precursor by itself grows at this compound face's rates, though it would soon cover the face, so such growth may be false. The precursor's carbon has no sink in the model's main runs, so any that stays shuts the face, and limits the growth by assumption. A lack of deposition by the precursor alone, or a window's upper end, is therefore no sign that it's stable. In the other limit, if its carbon can also become graphite with no barrier, which may be too easy, the precursor alone first goes on depositing at 100 °C in rev-vdW-DF2. Only bare C atoms and chains become graphite, so any other fragments can jam the face, and delay that by over 100 K."}, {"member": "RuCp2", "note": "None up to 923 K in RPBE. Perhaps lower in rev-vdW-DF2, r²SCAN+rVV10 and optB88-vdW. Any metal from the precursor by itself grows at this compound face's rates, though it would soon cover the face, so such growth may be false. The precursor's carbon has no sink in the model's main runs, so any that stays shuts the face, and limits the growth by assumption. A lack of deposition by the precursor alone, or a window's upper end, is therefore no sign that it's stable. In the other limit, if its carbon can also become graphite with no barrier, which may be too easy, the precursor alone first goes on depositing at 350 °C in rev-vdW-DF2. Only bare C atoms and chains become graphite, so any other fragments can jam the face, and delay that by over 100 K.", "rev-vdW-DF2": 323.0, "r²SCAN+rVV10": 323.0, "optB88-vdW": 323.0}, {"member": "[RuCl2(CO)3]2", "note": "None up to 923 K in rev-vdW-DF2, r²SCAN+rVV10, optB88-vdW and RPBE. Any metal from the precursor by itself grows at this compound face's rates, though it would soon cover the face, so such growth may be false. The precursor's carbon has no sink in the model's main runs, so any that stays shuts the face, and limits the growth by assumption. A lack of deposition by the precursor alone, or a window's upper end, is therefore no sign that it's stable. In the other limit, if its carbon can also become graphite with no barrier, which may be too easy, the precursor alone first goes on depositing at 300 °C in rev-vdW-DF2. Only bare C atoms and chains become graphite, so any other fragments can jam the face, and delay that by over 100 K. RuCl3 (which is assumed to be as volatile as RuI3) leaves as fast as its vapour pressure in the model allows at 400 to 525 °C in rev-vdW-DF2; 350 to 550 °C in r²SCAN+rVV10; 425 to 550 °C in optB88-vdW. That rate is an upper bound, and the pressure can be several powers of ten off, so any etching, onset or end of growth there is unsure."}]}, {"quantity": "the lowest temperature at which the precursor by itself goes on depositing if its carbon can also become graphite with no barrier, in K", "methods_and_checks": ["Our own mean-field simulations of thermal ALD on one face of the film, every 25 °C from 50 to 650 °C, with rate constants from plane-wave DFT: rev-vdW-DF2's structures and vibrations, and each functional's single points. Doses are 10 Pa of the precursor for 2 s and 100 Pa of each co-reactant for 10 s. optB88-vdW is close kin to rev-vdW-DF2, and RPBE has no dispersion, which can give a molecule a false barrier to landing. The model has only the film's own surface and buries free carbon only where a quantity says so, so it can miss the decomposition that ends a real window. It assumes that by-products never return, so that an uphill cycle can run, that a dose of Si or B limits itself, and that just one layer of a compound film can react in a cycle, and mixes freely. It also assumes that H and a co-reactant's own species don't crowd the precursor's, though in DFT's layers they do. Many windows rest on that, so a note gives rev-vdW-DF2's value with shared crowding where it differs. Each cycle has its own list of steps, whose choice can change a carbon-bearing precursor's growth hundreds of times, and decide whether there is any. A full layer can jam, since a step's products need their whole size in it, which can give a false lack of growth. Growth can be very sensitive to those sizes: making one residue 7% smaller cut one cycle's a hundredfold, and giving fragments that differ only in H their own sizes, in place of one, moved some onsets by over 200 K, in several functionals alike. Growth counts as the film's where it's near its composition, the precursor doesn't go on depositing with its residues, and no one foreign solid stays favoured, with over one atom a nm² of its foreign elements on the face, through all the doses (in unlimited growth, the precursor's) of the last cycle, or of most of the last ones where they swing. One usually is after some dose, so a real film may be impure. Growth doesn't count as self-limited where a longer dose of the precursor, or of a co-reactant with Al or Zn, was found to raise the deposit steeply, to several layers. All four functionals put every checked deposition from a halide, a carbonyl or RuO4 too far uphill, by about half of its enthalpy's mean size, so a lack of growth, or etching, may be false even where they agree. This model missed our pass mark against published processes (70% of each outcome right, and temperatures within 50 K, better than guessing their median and 75% in order). So did an earlier version, whose cases guided its changes. It ran at its own doses, on flat faces, and is fitted to no case, but wasn't built blind to any. Growth counted, self-limited or not, at any temperature that the paper tried, unless one foreign solid stayed favoured. The figures are rev-vdW-DF2's. Its new cases are too few for a pass. Of 6 processes that grew the metal, it grew it in 3, but all of those are just old cases with one more dose. In 6 that grew an oxide or a nitride, it grew no metal, but nothing else either. For 7 precursors, its temperatures of decomposition were a mean 219 K from the published ones (42% of the absolute temperature; +162 K with its sign), or 120 K (23%; +40 K) if their carbon can become graphite, against 85 K for guessing their median. Many of the published ones are only upper bounds, and one is disputed. On the old cases, which are no test of the changes, it grew the metal in 19 of the 24 that did (RPBE in 4, and rev-vdW-DF2 in 2 if every adsorbate crowds every other), and wrongly in 3 of the 11 that didn't. It was off by 78 K (16%; +58 K) in 18 lowest reported temperatures of growth, against 47 K for guessing, and by 267 K (50%; +255 K) in 8 of decomposition, or 126 K (24%; +37 K) with graphite, against 86 K. Temperatures outside 50 to 650 °C count as those ends, and without graphite 9 of the 15 precursors didn't decompose below 650 °C. Most of the processes that grew the metal burn the ligands of Ru, Rh or Ir, and none confirms the model's growth from a chloride, or of a silicide or an aluminide. The model also missed our pass mark on published processes for Co, Cu, Ni, Pt, W and four nitrides, with no silicide or aluminide among them. They were listed beforehand, but the model was then changed after runs on closely related cycles, and a few weren't calculated. In rev-vdW-DF2 it grew the metal in 13 of 15 that did (7 if every adsorbate crowds every other, and 4 in RPBE), though two of those were only a Cu precursor's own decomposition. The count stayed at 13 until more of nitrogen's steps were added, which made it 14, but that came after these results had been seen, so the gain is no test. It grew the metal in just 2 of 12 more that had been set aside as poorer tests. It grew a conducting nitride in 2 of 10 that did, and only from 450 °C. Of 28 that gave an oxide, another nitride or nothing, it wrongly grew the conductor in 11 (4 with that crowding), and nothing in 14. With O₂ or O₃ as the only co-reactant, all 12 processes of Co, Cu, Ni and W really gave oxides, but it gave the metal in 7. It was off by a mean 122 K (23% of the absolute temperature; +89 K with its sign) in 11 lowest reported temperatures of growth, most of all on the nitrides, against 79 K for guessing their median. In 11 temperatures of decomposition, many only bounds and none on Cu or Ni, it was off by 264 K (51%; +264 K), or 135 K (26%; +84 K) with graphite, against 66 K. Those figures count as 650 °C the 2 that didn't grow below that, and the 7 that didn't decompose (1 with graphite)."], "members": [{"member": "Ru(C6H6)(chd)", "note": "No temperature can be given in RPBE. Any metal from the precursor by itself grows at this compound face's rates, though it would soon cover the face, so such growth may be false. The precursor's carbon has no sink in the model's main runs, so any that stays shuts the face, and limits the growth by assumption. A lack of deposition by the precursor alone, or a window's upper end, is therefore no sign that it's stable. In the other limit, if its carbon can also become graphite with no barrier, which may be too easy, the precursor alone first goes on depositing at 425 °C in rev-vdW-DF2. Only bare C atoms and chains become graphite, so any other fragments can jam the face, and delay that by over 100 K.", "r²SCAN+rVV10": 723.0, "optB88-vdW": 723.0}, {"member": "Ru(CO)5", "note": "Any metal from the precursor by itself grows at this compound face's rates, though it would soon cover the face, so such growth may be false. The precursor's carbon has no sink in the model's main runs, so any that stays shuts the face, and limits the growth by assumption. A lack of deposition by the precursor alone, or a window's upper end, is therefore no sign that it's stable. In the other limit, if its carbon can also become graphite with no barrier, which may be too easy, the precursor alone first goes on depositing at 100 °C in rev-vdW-DF2. Only bare C atoms and chains become graphite, so any other fragments can jam the face, and delay that by over 100 K.", "rev-vdW-DF2": 373.0, "r²SCAN+rVV10": 398.0, "optB88-vdW": 373.0, "RPBE": 348.0}, {"member": "Ru(EtCp)2", "note": "No temperature can be given in RPBE. Any metal from the precursor by itself grows at this compound face's rates, though it would soon cover the face, so such growth may be false. The precursor's carbon has no sink in the model's main runs, so any that stays shuts the face, and limits the growth by assumption. A lack of deposition by the precursor alone, or a window's upper end, is therefore no sign that it's stable. In the other limit, if its carbon can also become graphite with no barrier, which may be too easy, the precursor alone first goes on depositing at 400 °C in rev-vdW-DF2. Only bare C atoms and chains become graphite, so any other fragments can jam the face, and delay that by over 100 K.", "rev-vdW-DF2": 673.0, "optB88-vdW": 648.0}, {"member": "Ru(Me-amd)2(CO)2", "note": "No temperature can be given in RPBE. Any metal from the precursor by itself grows at this compound face's rates, though it would soon cover the face, so such growth may be false. The precursor's carbon has no sink in the model's main runs, so any that stays shuts the face, and limits the growth by assumption. A lack of deposition by the precursor alone, or a window's upper end, is therefore no sign that it's stable. In the other limit, if its carbon can also become graphite with no barrier, which may be too easy, the precursor alone first goes on depositing at 425 °C in rev-vdW-DF2. Only bare C atoms and chains become graphite, so any other fragments can jam the face, and delay that by over 100 K. Near or below the simulated amounts of N*, DFT's layers rebuild the face or react, so their saturation is unsure, and a real face may go on reacting.", "r²SCAN+rVV10": 748.0}, {"member": "Ru(acac)2(CO)2", "note": "No temperature can be given in rev-vdW-DF2, r²SCAN+rVV10, optB88-vdW and RPBE. The precursor's carbon has no sink in the model's main runs, so any that stays shuts the face, and limits the growth by assumption. A lack of deposition by the precursor alone, or a window's upper end, is therefore no sign that it's stable. In the other limit, if its carbon can also become graphite with no barrier, which may be too easy, the precursor alone still stops up to 650 °C in rev-vdW-DF2. Other residues, or fragments that don't reach bare C, can still shut the face, so that is no sign of stability either. Near or below the simulated amounts of O*, DFT's layers rebuild the face or react, so their saturation is unsure, and a real face may go on reacting."}, {"member": "Ru(acac)3", "note": "No temperature can be given in rev-vdW-DF2, r²SCAN+rVV10, optB88-vdW and RPBE. The precursor's carbon has no sink in the model's main runs, so any that stays shuts the face, and limits the growth by assumption. A lack of deposition by the precursor alone, or a window's upper end, is therefore no sign that it's stable. In the other limit, if its carbon can also become graphite with no barrier, which may be too easy, the precursor alone still stops up to 650 °C in rev-vdW-DF2. Other residues, or fragments that don't reach bare C, can still shut the face, so that is no sign of stability either. Near or below the simulated amounts of O*, DFT's layers rebuild the face or react, so their saturation is unsure, and a real face may go on reacting."}, {"member": "Ru(chd)(CO)3", "note": "No temperature can be given in RPBE. Any metal from the precursor by itself grows at this compound face's rates, though it would soon cover the face, so such growth may be false. The precursor's carbon has no sink in the model's main runs, so any that stays shuts the face, and limits the growth by assumption. A lack of deposition by the precursor alone, or a window's upper end, is therefore no sign that it's stable. In the other limit, if its carbon can also become graphite with no barrier, which may be too easy, the precursor alone first goes on depositing at 400 °C in rev-vdW-DF2. Only bare C atoms and chains become graphite, so any other fragments can jam the face, and delay that by over 100 K.", "rev-vdW-DF2": 673.0, "optB88-vdW": 623.0}, {"member": "Ru(dmbd)(CO)3", "note": "No temperature can be given in RPBE. Any metal from the precursor by itself grows at this compound face's rates, though it would soon cover the face, so such growth may be false. The precursor's carbon has no sink in the model's main runs, so any that stays shuts the face, and limits the growth by assumption. A lack of deposition by the precursor alone, or a window's upper end, is therefore no sign that it's stable. In the other limit, if its carbon can also become graphite with no barrier, which may be too easy, the precursor alone first goes on depositing at 375 °C in rev-vdW-DF2. Only bare C atoms and chains become graphite, so any other fragments can jam the face, and delay that by over 100 K.", "rev-vdW-DF2": 648.0, "r²SCAN+rVV10": 648.0, "optB88-vdW": 648.0}, {"member": "Ru(tmm)(CO)3", "note": "No temperature can be given in RPBE. The precursor's carbon has no sink in the model's main runs, so any that stays shuts the face, and limits the growth by assumption. A lack of deposition by the precursor alone, or a window's upper end, is therefore no sign that it's stable. Only bare C atoms and chains become graphite, so any other fragments can jam the face, and delay that by over 100 K."}, {"member": "Ru3(CO)12", "note": "Any metal from the precursor by itself grows at this compound face's rates, though it would soon cover the face, so such growth may be false. The precursor's carbon has no sink in the model's main runs, so any that stays shuts the face, and limits the growth by assumption. A lack of deposition by the precursor alone, or a window's upper end, is therefore no sign that it's stable. In the other limit, if its carbon can also become graphite with no barrier, which may be too easy, the precursor alone first goes on depositing at 100 °C in rev-vdW-DF2. Only bare C atoms and chains become graphite, so any other fragments can jam the face, and delay that by over 100 K.", "rev-vdW-DF2": 373.0, "r²SCAN+rVV10": 398.0, "optB88-vdW": 373.0, "RPBE": 348.0}, {"member": "RuCp2", "note": "No temperature can be given in RPBE. Any metal from the precursor by itself grows at this compound face's rates, though it would soon cover the face, so such growth may be false. The precursor's carbon has no sink in the model's main runs, so any that stays shuts the face, and limits the growth by assumption. A lack of deposition by the precursor alone, or a window's upper end, is therefore no sign that it's stable. In the other limit, if its carbon can also become graphite with no barrier, which may be too easy, the precursor alone first goes on depositing at 350 °C in rev-vdW-DF2. Only bare C atoms and chains become graphite, so any other fragments can jam the face, and delay that by over 100 K.", "rev-vdW-DF2": 623.0, "r²SCAN+rVV10": 648.0, "optB88-vdW": 623.0}, {"member": "[RuCl2(CO)3]2", "note": "Any metal from the precursor by itself grows at this compound face's rates, though it would soon cover the face, so such growth may be false. The precursor's carbon has no sink in the model's main runs, so any that stays shuts the face, and limits the growth by assumption. A lack of deposition by the precursor alone, or a window's upper end, is therefore no sign that it's stable. In the other limit, if its carbon can also become graphite with no barrier, which may be too easy, the precursor alone first goes on depositing at 300 °C in rev-vdW-DF2. Only bare C atoms and chains become graphite, so any other fragments can jam the face, and delay that by over 100 K. RuCl3 (which is assumed to be as volatile as RuI3) leaves as fast as its vapour pressure in the model allows at 400 to 525 °C in rev-vdW-DF2; 350 to 550 °C in r²SCAN+rVV10; 425 to 550 °C in optB88-vdW. That rate is an upper bound, and the pressure can be several powers of ten off, so any etching, onset or end of growth there is unsure.", "rev-vdW-DF2": 573.0, "r²SCAN+rVV10": 573.0, "optB88-vdW": 573.0, "RPBE": 523.0}]}, {"quantity": "the width of the film's window of self-limited growth up to 400 °C, in K (25 for each temperature in it)", "methods_and_checks": ["Our own mean-field simulations of thermal ALD on one face of the film, every 25 °C from 50 to 650 °C, with rate constants from plane-wave DFT: rev-vdW-DF2's structures and vibrations, and each functional's single points. Doses are 10 Pa of the precursor for 2 s and 100 Pa of each co-reactant for 10 s. optB88-vdW is close kin to rev-vdW-DF2, and RPBE has no dispersion, which can give a molecule a false barrier to landing. The model has only the film's own surface and buries free carbon only where a quantity says so, so it can miss the decomposition that ends a real window. It assumes that by-products never return, so that an uphill cycle can run, that a dose of Si or B limits itself, and that just one layer of a compound film can react in a cycle, and mixes freely. It also assumes that H and a co-reactant's own species don't crowd the precursor's, though in DFT's layers they do. Many windows rest on that, so a note gives rev-vdW-DF2's value with shared crowding where it differs. Each cycle has its own list of steps, whose choice can change a carbon-bearing precursor's growth hundreds of times, and decide whether there is any. A full layer can jam, since a step's products need their whole size in it, which can give a false lack of growth. Growth can be very sensitive to those sizes: making one residue 7% smaller cut one cycle's a hundredfold, and giving fragments that differ only in H their own sizes, in place of one, moved some onsets by over 200 K, in several functionals alike. Growth counts as the film's where it's near its composition, the precursor doesn't go on depositing with its residues, and no one foreign solid stays favoured, with over one atom a nm² of its foreign elements on the face, through all the doses (in unlimited growth, the precursor's) of the last cycle, or of most of the last ones where they swing. One usually is after some dose, so a real film may be impure. Growth doesn't count as self-limited where a longer dose of the precursor, or of a co-reactant with Al or Zn, was found to raise the deposit steeply, to several layers. All four functionals put every checked deposition from a halide, a carbonyl or RuO4 too far uphill, by about half of its enthalpy's mean size, so a lack of growth, or etching, may be false even where they agree. This model missed our pass mark against published processes (70% of each outcome right, and temperatures within 50 K, better than guessing their median and 75% in order). So did an earlier version, whose cases guided its changes. It ran at its own doses, on flat faces, and is fitted to no case, but wasn't built blind to any. Growth counted, self-limited or not, at any temperature that the paper tried, unless one foreign solid stayed favoured. The figures are rev-vdW-DF2's. Its new cases are too few for a pass. Of 6 processes that grew the metal, it grew it in 3, but all of those are just old cases with one more dose. In 6 that grew an oxide or a nitride, it grew no metal, but nothing else either. For 7 precursors, its temperatures of decomposition were a mean 219 K from the published ones (42% of the absolute temperature; +162 K with its sign), or 120 K (23%; +40 K) if their carbon can become graphite, against 85 K for guessing their median. Many of the published ones are only upper bounds, and one is disputed. On the old cases, which are no test of the changes, it grew the metal in 19 of the 24 that did (RPBE in 4, and rev-vdW-DF2 in 2 if every adsorbate crowds every other), and wrongly in 3 of the 11 that didn't. It was off by 78 K (16%; +58 K) in 18 lowest reported temperatures of growth, against 47 K for guessing, and by 267 K (50%; +255 K) in 8 of decomposition, or 126 K (24%; +37 K) with graphite, against 86 K. Temperatures outside 50 to 650 °C count as those ends, and without graphite 9 of the 15 precursors didn't decompose below 650 °C. Most of the processes that grew the metal burn the ligands of Ru, Rh or Ir, and none confirms the model's growth from a chloride, or of a silicide or an aluminide. The model also missed our pass mark on published processes for Co, Cu, Ni, Pt, W and four nitrides, with no silicide or aluminide among them. They were listed beforehand, but the model was then changed after runs on closely related cycles, and a few weren't calculated. In rev-vdW-DF2 it grew the metal in 13 of 15 that did (7 if every adsorbate crowds every other, and 4 in RPBE), though two of those were only a Cu precursor's own decomposition. The count stayed at 13 until more of nitrogen's steps were added, which made it 14, but that came after these results had been seen, so the gain is no test. It grew the metal in just 2 of 12 more that had been set aside as poorer tests. It grew a conducting nitride in 2 of 10 that did, and only from 450 °C. Of 28 that gave an oxide, another nitride or nothing, it wrongly grew the conductor in 11 (4 with that crowding), and nothing in 14. With O₂ or O₃ as the only co-reactant, all 12 processes of Co, Cu, Ni and W really gave oxides, but it gave the metal in 7. It was off by a mean 122 K (23% of the absolute temperature; +89 K with its sign) in 11 lowest reported temperatures of growth, most of all on the nitrides, against 79 K for guessing their median. In 11 temperatures of decomposition, many only bounds and none on Cu or Ni, it was off by 264 K (51%; +264 K), or 135 K (26%; +84 K) with graphite, against 66 K. Those figures count as 650 °C the 2 that didn't grow below that, and the 7 that didn't decompose (1 with graphite)."], "members": [{"member": "Ru(C6H6)(chd)", "note": "Any metal from the precursor by itself grows at this compound face's rates, though it would soon cover the face, so such growth may be false. The precursor's carbon has no sink in the model's main runs, so any that stays shuts the face, and limits the growth by assumption. A lack of deposition by the precursor alone, or a window's upper end, is therefore no sign that it's stable. In the other limit, if its carbon can also become graphite with no barrier, which may be too easy, the precursor alone first goes on depositing at 425 °C in rev-vdW-DF2. Only bare C atoms and chains become graphite, so any other fragments can jam the face, and delay that by over 100 K. Near or below the simulated amounts of SiCl*, DFT's layers rebuild the face or react, so their saturation is unsure, and a real face may go on reacting.", "rev-vdW-DF2": 0.0, "r²SCAN+rVV10": 0.0, "optB88-vdW": 0.0, "RPBE": 0.0}, {"member": "Ru(CO)5", "note": "Any metal from the precursor by itself grows at this compound face's rates, though it would soon cover the face, so such growth may be false. The precursor's carbon has no sink in the model's main runs, so any that stays shuts the face, and limits the growth by assumption. A lack of deposition by the precursor alone, or a window's upper end, is therefore no sign that it's stable. In the other limit, if its carbon can also become graphite with no barrier, which may be too easy, the precursor alone first goes on depositing at 100 °C in rev-vdW-DF2. Only bare C atoms and chains become graphite, so any other fragments can jam the face, and delay that by over 100 K. Near or below the simulated amounts of SiCl*, DFT's layers rebuild the face or react, so their saturation is unsure, and a real face may go on reacting.", "rev-vdW-DF2": 0.0, "r²SCAN+rVV10": 0.0, "optB88-vdW": 0.0, "RPBE": 0.0}, {"member": "Ru(EtCp)2", "note": "Any metal from the precursor by itself grows at this compound face's rates, though it would soon cover the face, so such growth may be false. The precursor's carbon has no sink in the model's main runs, so any that stays shuts the face, and limits the growth by assumption. A lack of deposition by the precursor alone, or a window's upper end, is therefore no sign that it's stable. In the other limit, if its carbon can also become graphite with no barrier, which may be too easy, the precursor alone first goes on depositing at 400 °C in rev-vdW-DF2. Only bare C atoms and chains become graphite, so any other fragments can jam the face, and delay that by over 100 K. Near or below the simulated amounts of SiCl*, DFT's layers rebuild the face or react, so their saturation is unsure, and a real face may go on reacting.", "rev-vdW-DF2": 0.0, "r²SCAN+rVV10": 0.0, "optB88-vdW": 0.0, "RPBE": 0.0}, {"member": "Ru(Me-amd)2(CO)2", "note": "Any metal from the precursor by itself grows at this compound face's rates, though it would soon cover the face, so such growth may be false. The precursor's carbon has no sink in the model's main runs, so any that stays shuts the face, and limits the growth by assumption. A lack of deposition by the precursor alone, or a window's upper end, is therefore no sign that it's stable. In the other limit, if its carbon can also become graphite with no barrier, which may be too easy, the precursor alone first goes on depositing at 425 °C in rev-vdW-DF2. Only bare C atoms and chains become graphite, so any other fragments can jam the face, and delay that by over 100 K. Growth counts as self-limited at 450 °C in r²SCAN+rVV10, though it's unlimited at a lower temperature. Only thresholds tell the two apart, so it may still rise in step with the dose. Near or below the simulated amounts of N* and SiCl*, DFT's layers rebuild the face or react, so their saturation is unsure, and a real face may go on reacting.", "rev-vdW-DF2": 0.0, "r²SCAN+rVV10": 0.0, "optB88-vdW": 0.0, "RPBE": 0.0}, {"member": "Ru(acac)2(CO)2", "note": "The precursor's carbon has no sink in the model's main runs, so any that stays shuts the face, and limits the growth by assumption. A lack of deposition by the precursor alone, or a window's upper end, is therefore no sign that it's stable. In the other limit, if its carbon can also become graphite with no barrier, which may be too easy, the precursor alone still stops up to 650 °C in rev-vdW-DF2. Other residues, or fragments that don't reach bare C, can still shut the face, so that is no sign of stability either. Near or below the simulated amounts of O* and SiCl*, DFT's layers rebuild the face or react, so their saturation is unsure, and a real face may go on reacting.", "rev-vdW-DF2": 0.0, "r²SCAN+rVV10": 0.0, "optB88-vdW": 0.0, "RPBE": 0.0}, {"member": "Ru(acac)3", "note": "The precursor's carbon has no sink in the model's main runs, so any that stays shuts the face, and limits the growth by assumption. A lack of deposition by the precursor alone, or a window's upper end, is therefore no sign that it's stable. In the other limit, if its carbon can also become graphite with no barrier, which may be too easy, the precursor alone still stops up to 650 °C in rev-vdW-DF2. Other residues, or fragments that don't reach bare C, can still shut the face, so that is no sign of stability either. Near or below the simulated amounts of O* and SiCl*, DFT's layers rebuild the face or react, so their saturation is unsure, and a real face may go on reacting.", "rev-vdW-DF2": 0.0, "r²SCAN+rVV10": 0.0, "optB88-vdW": 0.0, "RPBE": 0.0}, {"member": "Ru(chd)(CO)3", "note": "Any metal from the precursor by itself grows at this compound face's rates, though it would soon cover the face, so such growth may be false. The precursor's carbon has no sink in the model's main runs, so any that stays shuts the face, and limits the growth by assumption. A lack of deposition by the precursor alone, or a window's upper end, is therefore no sign that it's stable. In the other limit, if its carbon can also become graphite with no barrier, which may be too easy, the precursor alone first goes on depositing at 400 °C in rev-vdW-DF2. Only bare C atoms and chains become graphite, so any other fragments can jam the face, and delay that by over 100 K. Near or below the simulated amounts of SiCl*, DFT's layers rebuild the face or react, so their saturation is unsure, and a real face may go on reacting.", "rev-vdW-DF2": 0.0, "r²SCAN+rVV10": 0.0, "optB88-vdW": 0.0, "RPBE": 0.0}, {"member": "Ru(dmbd)(CO)3", "note": "Any metal from the precursor by itself grows at this compound face's rates, though it would soon cover the face, so such growth may be false. The precursor's carbon has no sink in the model's main runs, so any that stays shuts the face, and limits the growth by assumption. A lack of deposition by the precursor alone, or a window's upper end, is therefore no sign that it's stable. In the other limit, if its carbon can also become graphite with no barrier, which may be too easy, the precursor alone first goes on depositing at 375 °C in rev-vdW-DF2. Only bare C atoms and chains become graphite, so any other fragments can jam the face, and delay that by over 100 K. Near or below the simulated amounts of SiCl*, DFT's layers rebuild the face or react, so their saturation is unsure, and a real face may go on reacting.", "rev-vdW-DF2": 0.0, "r²SCAN+rVV10": 0.0, "optB88-vdW": 0.0, "RPBE": 0.0}, {"member": "Ru(tmm)(CO)3", "note": "The precursor's carbon has no sink in the model's main runs, so any that stays shuts the face, and limits the growth by assumption. A lack of deposition by the precursor alone, or a window's upper end, is therefore no sign that it's stable. Only bare C atoms and chains become graphite, so any other fragments can jam the face, and delay that by over 100 K. Near or below the simulated amounts of SiCl*, DFT's layers rebuild the face or react, so their saturation is unsure, and a real face may go on reacting.", "rev-vdW-DF2": 0.0, "r²SCAN+rVV10": 0.0, "optB88-vdW": 0.0, "RPBE": 0.0}, {"member": "Ru3(CO)12", "note": "Any metal from the precursor by itself grows at this compound face's rates, though it would soon cover the face, so such growth may be false. The precursor's carbon has no sink in the model's main runs, so any that stays shuts the face, and limits the growth by assumption. A lack of deposition by the precursor alone, or a window's upper end, is therefore no sign that it's stable. In the other limit, if its carbon can also become graphite with no barrier, which may be too easy, the precursor alone first goes on depositing at 100 °C in rev-vdW-DF2. Only bare C atoms and chains become graphite, so any other fragments can jam the face, and delay that by over 100 K. Near or below the simulated amounts of SiCl*, DFT's layers rebuild the face or react, so their saturation is unsure, and a real face may go on reacting.", "rev-vdW-DF2": 0.0, "r²SCAN+rVV10": 0.0, "optB88-vdW": 0.0, "RPBE": 0.0}, {"member": "RuCl4", "note": "With shared crowding, 25 K. Any metal from the precursor by itself grows at this compound face's rates, though it would soon cover the face, so such growth may be false. RuCl3 (which is assumed to be as volatile as RuI3) leaves as fast as its vapour pressure in the model allows at 400 to 600 °C in rev-vdW-DF2; 375 to 600 °C in r²SCAN+rVV10; 425 to 625 °C in optB88-vdW. That rate is an upper bound, and the pressure can be several powers of ten off, so any etching, onset or end of growth there is unsure. Each functional takes free RuCl4 at its own lowest spin, with 0 unpaired electrons in rev-vdW-DF2, but 4 in r²SCAN+rVV10. On the face they all began from rev-vdW-DF2's spin, so one that favours another may bind it too weakly, by up to several tenths of an eV. In rev-vdW-DF2 at 250 to 400 °C a dose converts or removes nearly all of the main solid in the one layer within reach, so with a deeper reach it might go on.", "rev-vdW-DF2": 0.0, "r²SCAN+rVV10": 0.0, "optB88-vdW": 0.0, "RPBE": 0.0}, {"member": "RuCp2", "note": "Any metal from the precursor by itself grows at this compound face's rates, though it would soon cover the face, so such growth may be false. The precursor's carbon has no sink in the model's main runs, so any that stays shuts the face, and limits the growth by assumption. A lack of deposition by the precursor alone, or a window's upper end, is therefore no sign that it's stable. In the other limit, if its carbon can also become graphite with no barrier, which may be too easy, the precursor alone first goes on depositing at 350 °C in rev-vdW-DF2. Only bare C atoms and chains become graphite, so any other fragments can jam the face, and delay that by over 100 K. Near or below the simulated amounts of SiCl*, DFT's layers rebuild the face or react, so their saturation is unsure, and a real face may go on reacting.", "rev-vdW-DF2": 0.0, "r²SCAN+rVV10": 0.0, "optB88-vdW": 0.0, "RPBE": 0.0}, {"member": "RuF5", "note": "At 325 °C in rev-vdW-DF2; 400 °C in r²SCAN+rVV10; 100 °C in optB88-vdW; 150 to 175 °C in RPBE the deposit's ratio of Si to Ru is over an eighth off 1, so some or all of it is another silicide or the metal, though it counts as RuSi. RuF4 (which is assumed to be as volatile as RhF4) leaves as fast as its vapour pressure in the model allows at 100 °C in rev-vdW-DF2; 175 °C in r²SCAN+rVV10; 150 to 200 °C in optB88-vdW. That rate is an upper bound, and the pressure can be several powers of ten off, so any etching, onset or end of growth there is unsure. In rev-vdW-DF2 at 325 °C more of the metal goes into Ru4Si3 than into RuSi. It counts as the film because the whole deposit is within 9 at.% of its composition. In rev-vdW-DF2 at 325 to 400 °C a dose converts or removes nearly all of the main solid in the one layer within reach, so with a deeper reach it might go on. Near or below the simulated amounts of F* and SiCl*, DFT's layers rebuild the face or react, so their saturation is unsure, and a real face may go on reacting.", "rev-vdW-DF2": 25.0, "r²SCAN+rVV10": 25.0}, {"member": "RuH2(PF3)4", "note": "Any metal from the precursor by itself grows at this compound face's rates, though it would soon cover the face, so such growth may be false. Growth counts as self-limited at 575 °C in rev-vdW-DF2, though it's unlimited at a lower temperature. Only thresholds tell the two apart, so it may still rise in step with the dose. Near or below the simulated amounts of SiCl*, DFT's layers rebuild the face or react, so their saturation is unsure, and a real face may go on reacting.", "rev-vdW-DF2": 0.0, "r²SCAN+rVV10": 0.0, "optB88-vdW": 0.0, "RPBE": 0.0}, {"member": "[RuCl2(CO)3]2", "note": "Any metal from the precursor by itself grows at this compound face's rates, though it would soon cover the face, so such growth may be false. The precursor's carbon has no sink in the model's main runs, so any that stays shuts the face, and limits the growth by assumption. A lack of deposition by the precursor alone, or a window's upper end, is therefore no sign that it's stable. In the other limit, if its carbon can also become graphite with no barrier, which may be too easy, the precursor alone first goes on depositing at 300 °C in rev-vdW-DF2. Only bare C atoms and chains become graphite, so any other fragments can jam the face, and delay that by over 100 K. RuCl3 (which is assumed to be as volatile as RuI3) leaves as fast as its vapour pressure in the model allows at 400 to 525 °C in rev-vdW-DF2; 350 to 550 °C in r²SCAN+rVV10; 425 to 550 °C in optB88-vdW. That rate is an upper bound, and the pressure can be several powers of ten off, so any etching, onset or end of growth there is unsure. In rev-vdW-DF2 at 175 to 400 °C a dose converts or removes nearly all of the main solid in the one layer within reach, so with a deeper reach it might go on.", "rev-vdW-DF2": 0.0, "r²SCAN+rVV10": 0.0, "optB88-vdW": 0.0, "RPBE": 0.0}]}]}